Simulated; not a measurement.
{"material": "amorphous Al₄₉Si₂₉Mg₁₇Ti₅ oxide", "family": "silicate, aluminate and oxynitride glasses", "design": {"Al": 49, "Mg": 17, "Sr": 0, "La": 0, "Y": 0, "Sc": 0, "Ta": 0, "Ti": 5, "nitrogen": 0}, "nominal_atomic_percent": {"Al": 18.96, "Si": 11.22, "Mg": 6.58, "Ti": 1.93, "O": 61.31}, "method": "One small cell of this glass, which a learned potential quenched from the melt. r²SCAN in the DFT code relaxed the atoms without spin, in a cell whose volume the potential had set, and HSE06 was run on the result. A gap lies between a cell's highest filled and lowest empty levels at Γ, so tail and defect states count. The formation energy is from the elements' crystals and O₂ and N₂ molecules, with no correction. The quench is many orders of magnitude faster than any real melt's, and the glass has no hydrogen or pores, so a deposited film may be denser or lighter. This composition may crystallise or unmix when it is really melted.", "check_against_measurements": "None of these values has been checked against measurements.", "atoms_in_the_cell": {"Al": 14, "Mg": 5, "O": 48, "Si": 9, "Ti": 2}, "shows_crystalline_order": false, "formation_energy_ev_per_atom": -3.013, "r2scan_gap_ev": 3.717, "hse06_gap_ev": 5.081, "relaxation": {"converged": true, "steps": 8, "energy_change_ev": -0.107, "largest_force_left_ev_per_angstrom": 0.049}, "structure_from_the_learned_potential": {"cubic_cell_side_angstrom": 9.994, "positions_angstrom": {"Al": [[9.756, 8.126, 6.532], [8.68, 4.693, 9.675], [9.127, 9.854, 2.196], [3.884, 4.738, 3.103], [2.274, 2.244, 0.486], [9.892, 9.77, 9.16], [3.934, 5.963, 8.342], [2.867, 7.861, 5.977], [5.261, 8.011, 0.79], [4.711, 0.615, 5.935], [1.236, 3.463, 2.704], [2.441, 5.54, 0.768], [4.049, 2.854, 8.293], [1.667, 0.709, 3.503]], "Mg": [[0.698, 6.478, 8.188], [1.318, 6.639, 3.734], [6.219, 3.155, 5.741], [5.177, 8.516, 7.87], [5.838, 5.269, 0.27]], "O": [[1.941, 1.845, 2.185], [6.088, 0.09, 7.049], [4.549, 2.253, 6.743], [2.289, 2.988, 8.546], [8.73, 1.508, 1.791], [2.136, 4.762, 3.502], [9.549, 3.812, 2.788], [5.217, 8.433, 4.621], [0.463, 8.514, 8.119], [1.507, 6.833, 1.606], [3.282, 0.194, 4.015], [3.914, 6.681, 6.756], [9.704, 3.681, 8.711], [4.806, 5.452, 4.378], [5.462, 9.488, 9.8], [7.672, 9.032, 2.652], [0.642, 1.848, 4.451], [7.748, 2.017, 6.591], [7.346, 5.397, 8.782], [3.947, 1.779, 9.876], [0.566, 9.455, 3.085], [9.703, 8.818, 0.694], [6.311, 1.837, 9.016], [0.864, 1.292, 9.604], [6.58, 6.986, 1.434], [2.339, 5.983, 9.057], [4.68, 4.418, 8.709], [8.969, 6.573, 7.041], [1.749, 3.916, 0.97], [4.063, 5.431, 1.468], [8.358, 0.309, 8.579], [4.877, 7.062, 9.354], [7.214, 6.774, 4.089], [4.255, 8.581, 2.057], [0.477, 1.687, 7.092], [6.496, 7.306, 6.98], [6.842, 4.979, 6.177], [9.106, 6.886, 2.409], [2.903, 7.65, 4.178], [7.075, 2.96, 3.3], [7.723, 3.937, 0.933], [9.636, 6.189, 9.907], [3.623, 9.335, 6.637], [1.185, 7.286, 5.925], [5.611, 1.396, 4.562], [4.425, 3.111, 2.936], [5.797, 1.276, 1.723], [9.176, 9.553, 5.735]], "Si": [[3.964, 8.742, 3.608], [7.563, 7.439, 2.681], [5.653, 2.121, 3.117], [5.419, 1.059, 0.183], [7.161, 1.03, 7.811], [7.45, 6.008, 7.279], [8.297, 3.022, 2.188], [0.751, 2.511, 8.424], [0.016, 7.228, 1.106]], "Ti": [[9.404, 1.318, 5.702], [5.777, 6.677, 5.214]]}}, "structure_relaxed_by_dft": {"cubic_cell_side_angstrom": 9.994, "positions_angstrom": {"Al": [[9.742, 8.104, 6.53], [8.673, 4.657, 9.648], [9.151, 9.839, 2.196], [3.91, 4.783, 3.1], [2.266, 2.238, 0.509], [9.882, 9.747, 9.155], [3.941, 5.981, 8.308], [2.857, 7.879, 5.968], [5.24, 8.021, 0.793], [4.691, 0.649, 5.961], [1.27, 3.538, 2.648], [2.468, 5.559, 0.733], [4.031, 2.868, 8.311], [1.647, 0.694, 3.506]], "Mg": [[0.7, 6.471, 8.18], [1.321, 6.686, 3.7], [6.199, 3.163, 5.82], [5.167, 8.516, 7.842], [5.826, 5.3, 0.255]], "O": [[1.913, 1.886, 2.225], [6.066, 0.113, 7.075], [4.54, 2.284, 6.767], [2.271, 2.971, 8.533], [8.784, 1.494, 1.762], [2.16, 4.804, 3.482], [9.579, 3.808, 2.775], [5.229, 8.436, 4.585], [0.464, 8.5, 8.106], [1.501, 6.823, 1.578], [3.283, 0.21, 4.007], [3.94, 6.731, 6.746], [9.689, 3.622, 8.689], [4.827, 5.493, 4.374], [5.447, 9.501, 9.805], [7.691, 9.04, 2.671], [0.533, 1.718, 4.489], [7.729, 2.044, 6.641], [7.337, 5.389, 8.777], [3.947, 1.806, 9.901], [0.605, 9.403, 3.045], [9.669, 8.784, 0.675], [6.317, 1.844, 9.06], [0.869, 1.272, 9.631], [6.566, 7.003, 1.453], [2.351, 5.99, 9.023], [4.658, 4.433, 8.718], [8.977, 6.533, 7.043], [1.787, 3.93, 0.939], [4.076, 5.467, 1.461], [8.353, 0.295, 8.567], [4.892, 7.063, 9.344], [7.261, 6.776, 4.105], [4.212, 8.595, 2.04], [0.502, 1.568, 7.124], [6.523, 7.327, 6.981], [6.797, 5.002, 6.187], [9.106, 6.866, 2.395], [2.901, 7.669, 4.175], [7.126, 2.92, 3.295], [7.74, 3.916, 0.93], [9.646, 6.149, 9.889], [3.606, 9.36, 6.626], [1.174, 7.286, 5.904], [5.616, 1.441, 4.604], [4.474, 3.154, 2.947], [5.787, 1.258, 1.762], [9.121, 9.507, 5.726]], "Si": [[3.96, 8.756, 3.6], [7.57, 7.446, 2.686], [5.676, 2.134, 3.142], [5.415, 1.068, 0.212], [7.145, 1.043, 7.84], [7.439, 6.018, 7.277], [8.334, 2.997, 2.174], [0.749, 2.455, 8.419], [0.005, 7.197, 1.085]], "Ti": [[9.36, 1.259, 5.764], [5.804, 6.699, 5.198]]}}, "run_times": ["a learned potential's quench at 7 K/ps in LAMMPS, 4 melts to a run, 4 runs (400 to 401 atoms): 4,846 to 5,487 s each on 4 vCPUs (AMD EPYC).", "a learned potential's quench of 6 small cells in LAMMPS (83 atoms): 226 s on 4 vCPUs (AMD EPYC).", "r²SCAN relaxation, 6 runs (78 to 83 atoms): 17 to 71 s each on 16 vCPUs (AMD EPYC, Intel Xeon).", "r²SCAN single point, 6 runs (78 to 83 atoms): 6 to 22 s each on 16 vCPUs (AMD EPYC, Intel Xeon).", "HSE06 single point, 6 runs (78 to 83 atoms): 13 to 28 s each on 16 vCPUs (AMD EPYC, Intel Xeon)."]}